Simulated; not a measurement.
{"title": "Ligand's removal by a reducing agent's fragment, on bare Rh(111): first SiH₃Cl dissociates at its bond to Cl; and in this step the two parts join again and leave", "sort": "ligand's removal by a reducing agent's fragment", "series": [{"series": "on several surfaces: first SiH₃Cl dissociates at its bond to Cl; and in this step the two parts join again and leave", "what_changes": "the surface", "here": "bare Rh(111)"}, {"series": "on bare Rh(111): first a precursor of Si dissociates at its bond to Cl; and in this step the two parts join again and leave", "what_changes": "the rest of the precursor", "here": "SiH₃Cl"}], "method": "The structures were to be converged with r²SCAN+rVV10 on a slab, in the DFT code, after any search for them with a learned potential.", "no_result": "No path was searched, since bare Rh(111), carrying the product of SiH₃Cl → SiH₃* + Cl* had no such ligand or site within reach. On the prepared surface two H had left the Si atom, which the equations don't show.", "run_times": ["search for the lowest product with the learned potential PET-MAD and D3(BJ) (69 atoms): 203 s on 16 vCPUs (Intel Xeon).", "first guesses at the step's saddles with the learned potential PET-MAD and D3(BJ) (69 atoms): 292 s on 16 vCPUs (AMD EPYC).", "relaxations with a learned potential, and not DFT (69 atoms): 48 s on one shared H100.", "checks of the proposed structures with the learned potential PET-MAD and D3(BJ) (69 atoms): 17 s on 8 vCPUs (AMD EPYC).", "r²SCAN+rVV10 relaxation, with the learned potential PET-MAD choosing the steps, 3 runs (64 to 69 atoms): 109 to 920 s each on 16 vCPUs (AMD EPYC, Intel Xeon).", "r²SCAN+rVV10 single point, with a search for lower electronic states, 3 runs (64 to 69 atoms): 333 to 2,136 s each on 16 vCPUs (AMD EPYC, Intel Xeon).", "r²SCAN+rVV10 relaxation of a molecule in the DFT code, with the learned potential PET-MAD choosing the steps (5 atoms): 15 s on 8 vCPUs (AMD EPYC).", "r²SCAN+rVV10 single point of a molecule in the DFT code, with a search for lower electronic states (5 atoms): 16 s on 8 vCPUs (AMD EPYC)."]}